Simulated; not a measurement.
{"material": "Fm-3m CaF₂(110) on Fm-3m Mg₂Sn(110)", "family": "junctions of semiconductors and insulators", "design": {"substrate": "Mg2Sn", "film": "CaF2", "fit": 1}, "method": "One abrupt interface between two stoichiometric slabs in vacuum, at 0 K, with the film strained to the substrate. Indices are on the axes of each space group's standard setting. Each crystal was relaxed beforehand in r²SCAN+rVV10 in VASP. The learned potential PET-MAD ranked its faces and endings, and with D3 chose the arrangement, and but for magnetic metals and some other magnets set the film's thinning and inner displacements and each slab's far face, which DFT holds as they are. r²SCAN+rVV10 in our DFT code (PAW, 480 eV, dipole correction) relaxed up to 6 Å on each side of the interface, and the same atoms of each slab alone, for up to three pairs of endings. The values are those of the pair with the highest work of separation less the cost of its two cuts, which is the potential's less what the bare slabs gain in DFT. Band edges are those of the unstrained bulk crystals in HSE06, plus any spin–orbit shift from r²SCAN in VASP, lined up by the atoms' potentials in each slab's middle, and followed to the interface along any field there.", "check_against_measurements": {"summary": "The valence offsets were compared with published measurements on 103 pairs, whatever face was measured, and the conduction offsets on 40, many of them derived from measured gaps. They were 0.91 and 0.93 eV off (root mean square). Half of the valence offsets were within 0.38 eV, but 19 missed by over 1 eV, and the worst by 3.9 eV. Sorted afterwards, those with a face that is said to be made neutral by a partly filled plane, or with a warning of a field, did no better than predicting no change, and those with a gap of over 6 eV were about 1.2 eV off. The work and the dipole are unchecked. About a fifth of the library was added after this comparison: most of its magnets, ordered alloys and semimetals, every crystal of over 24 atoms, and those with Pr, Nd or a noble gas.", "properties": {"valence offset": {"bar": "missed, with a mean error in a change of 0.92 eV, against a bar of 0.35 and 1.76 for predicting no change", "least_change_taken_as_resolved": "0.95 eV"}, "conduction offset": {"bar": "missed, with a mean error in a change of 0.70 eV, against a bar of 0.35 and 1.42 for predicting no change", "least_change_taken_as_resolved": "0.95 eV"}}}, "known_limit": "Our DFT code often warns that a k-mesh, which is shifted off Γ, lacks the crystal's symmetry. For 107 bulk crystals with that warning, the HSE06 gaps were within 0.1 eV of VASP's. Its effect on the slabs is untested.", "warnings": ["Nothing tests how far the two crystals would react in time, or whether this interface could be grown. Other faces, endings or oxygen contents can give very different values."], "caution": "Some of these results are doubtful; see the notes after them.", "substrate": {"formula": "Mg2Sn", "space_group": "Fm-3m", "lattice_lengths_A": [6.737, 6.737, 6.737], "face": "(110)", "cells_in_the_ending": 1, "outer_planes_before_relaxing": "Mg₂Sn, Mg₂Sn at 2.4 Å", "on_the_relaxed_bare_face": "each element's outermost atom lies at a depth of 0.0 Å for Sn and 0.3 Å for Mg", "hse06_gap_eV": 0.04, "r2scan_rvv10_gap_without_spin_orbit_coupling_eV": 0.2, "spin_orbit_coupling_included": true, "bare_ionisation_energy_eV": 3.9, "bare_electron_affinity_eV": 3.86}, "film": {"formula": "CaF2", "space_group": "Fm-3m", "lattice_lengths_A": [5.427, 5.427, 5.427], "face": "(110)", "cells_in_the_ending": 1, "outer_planes_before_relaxing": "CaF₂, CaF₂ at 1.9 Å", "on_the_relaxed_bare_face": "each element's outermost atom lies at a depth of 0.0 Å for F and 0.2 Å for Ca", "note": "The lattice lengths are the unstrained crystal's, and the bare levels the strained film's.", "hse06_gap_eV": 9.49, "r2scan_rvv10_gap_without_spin_orbit_coupling_eV": 7.94, "spin_orbit_coupling_included": false, "bare_ionisation_energy_eV": 8.79, "bare_electron_affinity_eV": -0.7}, "fit": "3 cells of CaF₂(110) on 2 of Mg₂Sn(110), with [1-1-2] along [001], in 64.2 Å² and 150 atoms; the film is strained by +1.4% and +1.4% in the plane and −1.2% along its normal", "values": {"valence_offset_eV": -7.85, "conduction_offset_eV": 1.6, "work_of_separation_J_per_m2": 0.72, "shortest_distance_across_A": 2.02, "interface_dipole_eV": -2.97, "alignment": "straddling (type I), with the lower conduction edge in Mg₂Sn and the higher valence edge in Mg₂Sn"}, "standard_errors": {}, "definitions": {"valence_offset_eV": "The film's valence edge less the substrate's.", "conduction_offset_eV": "The film's conduction edge less the substrate's.", "work_of_separation_J_per_m2": "The energy to part the interface into two relaxed slabs, with the film still strained.", "shortest_distance_across_A": "The shortest distance between an atom of the substrate and one of the film.", "interface_dipole_eV": "How far joining raises the film's levels against the substrate's, from where a common vacuum level puts them."}, "search": ["the learned potential PET-MAD, with D3's dispersion, relaxed 32 placings, and has a work of separation of 1.04 J/m² for this one", "Mg₂Sn ends, before relaxing and in one cell of its face, in Mg₂Sn, Mg₂Sn at 2.4 Å", "CaF₂ ends, before relaxing and in one cell of its face, in CaF₂, CaF₂ at 1.9 Å"], "other_endings": [], "bonding": "shortest distance across 2.02 Å (F–Mg, the film's atom first); contacts within 1.17 times their covalent radii and 0.7 Å of both atoms' shortest: F–Mg 6.2 per nm² at 2.02–2.07 Å, Ca–Sn 3.1 per nm² at 3.10–3.48 Å", "structure": {"cell_A": [[0.0, 6.737, 0.0], [-9.528, 0.0, 0.0], [0.0, 0.0, 56.0]], "symbols": "Mg Mg Sn Mg Mg Sn Mg Mg Sn Mg Mg Sn Mg Mg Sn Mg Mg Sn Mg Mg Sn Mg Mg Sn Mg Mg Sn Mg Mg Sn Mg Mg Sn Mg Mg Sn Mg Mg Sn Mg Mg Sn Mg Mg Sn Mg Mg Sn Mg Mg Sn Mg Mg Sn Mg Mg Sn Mg Mg Sn Ca F F Ca F F Ca F F Ca F F Ca F F Ca F F Ca F F Ca F F Ca F F Ca F F Ca F F Ca F F Ca F F Ca F F Ca F F Ca F F Ca F F Ca F F Ca F F Ca F F Ca F F Ca F F Ca F F Ca F F Ca F F Ca F F Ca F F Ca F F Ca F F Ca F F", "substrate_atoms": 60, "positions_from_the_learned_potential_A": [[-4.76, 4.91, 7.41], [-4.76, 1.83, 7.41], [-2.38, 3.37, 7.13], [-2.38, 1.73, 9.6], [-2.38, 5.0, 9.59], [-4.77, 0.0, 9.62], [-4.76, 5.05, 12.02], [-4.76, 1.68, 12.02], [-2.38, 3.37, 12.02], [-2.38, 1.68, 14.4], [-2.38, 5.05, 14.4], [-4.76, 0.0, 14.4], [-4.76, 5.05, 16.78], [-4.76, 1.68, 16.78], [-2.38, 3.37, 16.78], [-2.38, 1.68, 19.16], [-2.38, 5.05, 19.16], [-4.76, 0.0, 19.16], [-4.76, 5.05, 21.55], [-4.76, 1.68, 21.55], [-2.38, 3.37, 21.55], [-2.38, 1.68, 23.93], [-2.38, 5.05, 23.93], [-4.76, 0.0, 23.93], [-4.8, 5.08, 26.37], [-4.74, 1.66, 26.36], [-2.37, 3.36, 26.24], [-2.36, 1.82, 28.82], [-2.43, 5.12, 28.52], [-4.77, 0.01, 28.71], [-9.53, 4.91, 7.41], [-9.53, 1.83, 7.41], [-7.14, 3.37, 7.13], [-7.15, 1.73, 9.6], [-7.14, 5.0, 9.59], [-0.0, 0.0, 9.62], [0.0, 5.05, 12.02], [0.0, 1.68, 12.02], [-7.15, 3.37, 12.02], [-7.15, 1.68, 14.4], [-7.15, 5.05, 14.4], [0.0, 0.0, 14.4], [0.0, 5.05, 16.78], [0.0, 1.68, 16.78], [-7.15, 3.37, 16.78], [-7.15, 1.68, 19.16], [-7.15, 5.05, 19.16], [0.0, 0.0, 19.16], [0.0, 5.05, 21.55], [0.0, 1.68, 21.55], [-7.15, 3.37, 21.55], [-7.15, 1.68, 23.93], [-7.15, 5.05, 23.93], [0.0, 0.0, 23.93], [-9.5, 5.11, 26.44], [-0.04, 1.61, 26.43], [-7.17, 3.38, 26.24], [-7.14, 1.66, 28.54], [-7.14, 4.98, 28.8], [-0.0, 6.72, 28.95], [-1.33, 1.29, 48.68], [-8.53, 1.22, 48.86], [-0.48, 5.85, 48.87], [-1.33, 4.66, 47.05], [-2.13, 0.15, 46.94], [-0.52, 2.42, 46.94], [-1.33, 1.29, 45.04], [-8.48, 1.28, 45.08], [-0.53, 5.79, 45.08], [-1.33, 4.66, 43.17], [-2.13, 0.16, 43.17], [-0.53, 2.42, 43.17], [-1.33, 1.29, 41.27], [-8.48, 1.28, 41.27], [-0.53, 5.79, 41.27], [-1.33, 4.66, 39.38], [-2.13, 0.16, 39.38], [-0.53, 2.42, 39.38], [-1.33, 1.29, 37.48], [-8.48, 1.28, 37.48], [-0.53, 5.79, 37.48], [-1.33, 4.66, 35.6], [-2.04, 0.13, 35.45], [-0.62, 2.47, 35.45], [-1.34, 1.31, 33.56], [-8.49, 1.24, 33.76], [-0.31, 5.66, 33.43], [-1.28, 4.69, 31.66], [-2.43, 6.59, 31.99], [-0.23, 2.75, 31.92], [-4.5, 3.53, 48.68], [-2.17, 3.46, 48.86], [-3.66, 1.36, 48.87], [-4.5, 0.16, 47.05], [-5.31, 2.4, 46.94], [-3.7, 4.67, 46.94], [-4.51, 3.54, 45.04], [-2.13, 3.53, 45.08], [-3.71, 1.3, 45.08], [-4.51, 0.17, 43.17], [-5.31, 2.41, 43.17], [-3.71, 4.67, 43.17], [-4.51, 3.54, 41.27], [-2.13, 3.53, 41.27], [-3.71, 1.3, 41.27], [-4.51, 0.17, 39.38], [-5.31, 2.41, 39.38], [-3.71, 4.67, 39.38], [-4.51, 3.54, 37.48], [-2.13, 3.53, 37.48], [-3.71, 1.3, 37.48], [-4.45, 0.15, 35.66], [-5.38, 2.42, 35.56], [-3.68, 4.65, 35.57], [-4.59, 3.49, 33.78], [-2.35, 3.66, 33.36], [-3.72, 1.36, 33.76], [-4.61, 0.37, 31.87], [-5.31, 2.48, 31.85], [-2.32, 3.58, 29.84], [-7.68, 5.78, 48.68], [-5.35, 5.71, 48.86], [-6.83, 3.6, 48.87], [-7.68, 2.41, 47.05], [-8.49, 4.64, 46.94], [-6.87, 0.18, 46.94], [-7.68, 5.78, 45.04], [-5.3, 5.78, 45.08], [-6.88, 3.54, 45.08], [-7.68, 2.41, 43.17], [-8.48, 4.65, 43.17], [-6.88, 0.17, 43.17], [-7.68, 5.78, 41.27], [-5.31, 5.77, 41.27], [-6.88, 3.54, 41.27], [-7.68, 2.41, 39.38], [-8.48, 4.65, 39.38], [-6.88, 0.17, 39.38], [-7.68, 5.78, 37.48], [-5.31, 5.77, 37.48], [-6.88, 3.54, 37.48], [-7.73, 2.43, 35.66], [-8.49, 4.66, 35.58], [-6.81, 0.18, 35.58], [-7.6, 5.83, 33.8], [-5.17, 5.71, 33.6], [-7.03, 3.61, 33.57], [-7.61, 2.21, 31.87], [-7.29, 3.24, 29.8], [-6.88, 0.11, 31.9]], "relaxed_positions_A": [[-4.76, 4.91, 7.41], [-4.76, 1.83, 7.41], [-2.38, 3.37, 7.13], [-2.38, 1.73, 9.6], [-2.38, 5.0, 9.59], [-4.77, 0.0, 9.62], [-4.76, 5.05, 12.02], [-4.76, 1.68, 12.02], [-2.38, 3.37, 12.02], [-2.38, 1.68, 14.4], [-2.38, 5.05, 14.4], [-4.76, 0.0, 14.4], [-4.76, 5.05, 16.78], [-4.76, 1.68, 16.78], [-2.38, 3.37, 16.78], [-2.38, 1.68, 19.16], [-2.38, 5.05, 19.16], [-4.76, 0.0, 19.16], [-4.76, 5.05, 21.55], [-4.76, 1.68, 21.55], [-2.38, 3.37, 21.55], [-2.38, 1.68, 23.93], [-2.38, 5.05, 23.93], [-4.76, 0.0, 23.93], [-4.78, 5.07, 26.34], [-4.74, 1.67, 26.34], [-2.36, 3.35, 26.29], [-2.35, 1.83, 28.8], [-2.42, 5.12, 28.52], [-4.75, 0.01, 28.75], [-9.53, 4.91, 7.41], [-9.53, 1.83, 7.41], [-7.14, 3.37, 7.13], [-7.15, 1.73, 9.6], [-7.14, 5.0, 9.59], [-0.0, 0.0, 9.62], [0.0, 5.05, 12.02], [0.0, 1.68, 12.02], [-7.15, 3.37, 12.02], [-7.15, 1.68, 14.4], [-7.15, 5.05, 14.4], [0.0, 0.0, 14.4], [0.0, 5.05, 16.78], [0.0, 1.68, 16.78], [-7.15, 3.37, 16.78], [-7.15, 1.68, 19.16], [-7.15, 5.05, 19.16], [0.0, 0.0, 19.16], [0.0, 5.05, 21.55], [0.0, 1.68, 21.55], [-7.15, 3.37, 21.55], [-7.15, 1.68, 23.93], [-7.15, 5.05, 23.93], [0.0, 0.0, 23.93], [-9.5, 5.1, 26.41], [-0.02, 1.63, 26.4], [-7.16, 3.38, 26.28], [-7.14, 1.63, 28.52], [-7.15, 4.97, 28.78], [0.0, 6.72, 29.05], [-1.34, 1.3, 48.61], [-8.54, 1.23, 48.79], [-0.49, 5.87, 48.8], [-1.34, 4.67, 46.97], [-2.14, 0.17, 46.86], [-0.53, 2.44, 46.86], [-1.34, 1.31, 44.97], [-8.49, 1.3, 45.0], [-0.54, 5.81, 45.0], [-1.34, 4.68, 43.1], [-2.14, 0.18, 43.1], [-0.54, 2.44, 43.1], [-1.34, 1.31, 41.2], [-8.49, 1.3, 41.2], [-0.54, 5.81, 41.2], [-1.34, 4.68, 39.31], [-2.14, 0.18, 39.31], [-0.54, 2.44, 39.31], [-1.34, 1.31, 37.41], [-8.49, 1.3, 37.41], [-0.54, 5.81, 37.41], [-1.35, 4.68, 35.43], [-2.06, 0.15, 35.45], [-0.63, 2.47, 35.45], [-1.34, 1.32, 33.5], [-8.52, 1.22, 33.75], [-0.35, 5.66, 33.48], [-1.29, 4.73, 31.6], [-2.47, 6.55, 32.14], [-0.22, 2.85, 32.08], [-4.52, 3.55, 48.61], [-2.18, 3.48, 48.79], [-3.67, 1.38, 48.8], [-4.52, 0.18, 46.97], [-5.32, 2.41, 46.86], [-3.71, 4.69, 46.86], [-4.52, 3.55, 44.97], [-2.14, 3.55, 45.0], [-3.72, 1.31, 45.0], [-4.52, 0.18, 43.1], [-5.32, 2.42, 43.1], [-3.72, 4.68, 43.1], [-4.52, 3.55, 41.2], [-2.14, 3.55, 41.2], [-3.72, 1.32, 41.2], [-4.52, 0.18, 39.31], [-5.32, 2.42, 39.31], [-3.72, 4.68, 39.31], [-4.52, 3.55, 37.41], [-2.14, 3.55, 37.41], [-3.72, 1.32, 37.41], [-4.46, 0.17, 35.54], [-5.39, 2.44, 35.54], [-3.7, 4.67, 35.56], [-4.6, 3.53, 33.71], [-2.34, 3.7, 33.42], [-3.71, 1.42, 33.77], [-4.61, 0.38, 31.82], [-5.35, 2.47, 31.91], [-2.3, 3.59, 29.88], [-7.69, 5.8, 48.61], [-5.36, 5.72, 48.79], [-6.85, 3.62, 48.8], [-7.69, 2.43, 46.97], [-8.5, 4.66, 46.86], [-6.89, 0.2, 46.86], [-7.69, 5.8, 44.97], [-5.31, 5.79, 45.0], [-6.89, 3.56, 45.0], [-7.69, 2.43, 43.1], [-8.49, 4.67, 43.1], [-6.89, 0.19, 43.1], [-7.69, 5.8, 41.2], [-5.32, 5.79, 41.2], [-6.89, 3.56, 41.2], [-7.69, 2.43, 39.31], [-8.49, 4.67, 39.31], [-6.89, 0.19, 39.31], [-7.69, 5.8, 37.41], [-5.32, 5.79, 37.41], [-6.89, 3.56, 37.41], [-7.75, 2.44, 35.53], [-8.5, 4.67, 35.57], [-6.83, 0.18, 35.55], [-7.62, 5.82, 33.74], [-5.18, 5.73, 33.62], [-7.05, 3.61, 33.58], [-7.64, 2.21, 31.78], [-7.26, 3.23, 29.8], [-6.84, 0.15, 31.97]], "largest_force_eV_per_A": 0.019}, "notes_on_the_results": {"warnings": ["r²SCAN all but closes Mg₂Sn's gap, so its edges are less sure.", "The joined cell has rearranged, moving an atom of F in CaF₂ by 2.7 Å, and another search could end elsewhere.", "The crystals have begun to react or mix, and the values include that. These atoms have lost at least half of their shortest bonds to their own crystal, and are bonded to the other: 2 F of CaF₂ (from Ca to Mg)."]}, "run_times": ["structure search with the learned potential PET-MAD and D3 (150 atoms): 434 s on 16 vCPUs (AMD EPYC).", "r²SCAN+rVV10 potentials and edges of a bulk crystal in our DFT code, 2 runs (3 atoms): 4 to 9 s each on 16 vCPUs (AMD EPYC, Intel Xeon).", "HSE06 band edges of a bulk crystal in our DFT code, 2 runs (3 atoms): 5 to 6 s each on 16 vCPUs (AMD EPYC, Intel Xeon).", "r²SCAN+rVV10 relaxation of a slab in our DFT code (150 atoms): 1,117 s on 16 vCPUs (AMD EPYC).", "r²SCAN+rVV10 single point of a slab in our DFT code, 3 runs (60 to 150 atoms): 33 to 232 s each on 16 vCPUs (AMD EPYC).", "r²SCAN+rVV10 relaxation of a slab in our DFT code, 2 runs (60 to 90 atoms): 82 to 101 s each on 16 vCPUs (AMD EPYC)."]}